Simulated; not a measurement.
{"formula": "LaIr3Al5", "space_group": "Pnma", "property": "Bader charges", "method": {"name": "r²SCAN, with Bader's analysis of the density", "program": "our DFT code", "known_error": "In our tests on over 100 crystals, our DFT code's and VASP's mean charges of an element differed by 0.01 e in the median, and by about 0.3 e at most, in perchlorates, where our DFT code's match a calculation with all the electrons."}, "notes": ["Sites are numbered by element in the order of the structure's list, and are given only where an element's atoms differ by 0.05 e or more.", "A Bader charge is not an oxidation state: in a salt it's usually smaller, and in an alloy it also counts how the atoms share the space.", "Our own script averages the atoms' charges, and gives any maximum of the density on a bond between two like atoms of a non-metal or metalloid to those atoms.", "Electrons between the atoms, as in an electride, count as an atom's unless the density has a maximum there.", "The values leave out spin–orbit coupling."], "values": {"mean_charges_e": {"La": 1.54, "Ir": -3.66, "Al": 1.89}, "charges_of_unlike_sites_e": {"Ir1": -3.77, "Ir2": -3.27, "Ir3": -3.94, "Al1": 1.95, "Al2": 2.0, "Al3": 1.79, "Al4": 1.83, "Al5": 1.85}, "mean_basin_volumes_Å3": {"La": 20.8, "Ir": 32.7, "Al": 6.6}}, "structure": {"cell": {"a": 19.824, "b": 4.091, "c": 7.484}, "sites": [["La", "4c", 0.1419, 0.25, 0.0939], ["Ir", "4c", 0.2214, 0.25, 0.5365], ["Ir", "4c", 0.4029, 0.25, 0.9432], ["Ir", "4c", 0.4324, 0.25, 0.3359], ["Al", "4c", 0.0202, 0.25, 0.3912], ["Al", "4c", 0.1061, 0.25, 0.659], ["Al", "4c", 0.2803, 0.25, 0.8412], ["Al", "4c", 0.3055, 0.25, 0.2419], ["Al", "4c", 0.4853, 0.25, 0.6401]], "relaxed_in": "r²SCAN", "starting_structure": "a guess, made by putting other elements into another crystal's structure, and relaxing or resizing it with learned potentials"}, "ground_state": {"method": "r²SCAN", "program": "our DFT code", "energy_above_hull_meV_per_atom": 6, "magnetic_order": "none"}, "run_times": {"this_property": ["Our DFT code, r²SCAN single point with Bader charges (36 atoms, 160 k-points): 49 s on 16 vCPUs (AMD EPYC)."]}}